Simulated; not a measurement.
{"material": "Pnma BaCl₂(100) on P4₂/mnm SnO₂(100)", "family": "junctions of semiconductors and insulators", "design": {"substrate": "SnO2", "film": "BaCl2", "fit": 1}, "method": "One abrupt interface between two stoichiometric slabs in vacuum, at 0 K, with the film strained to the substrate. Indices are on the axes of each space group's standard setting. Each crystal was relaxed beforehand in r²SCAN+rVV10 in VASP. The learned potential PET-MAD ranked its faces and endings, and with D3 chose the arrangement, and but for magnetic metals and some other magnets set the film's thinning and inner displacements and each slab's far face, which DFT holds as they are. r²SCAN+rVV10 in our DFT code (PAW, 480 eV, dipole correction) relaxed up to 6 Å on each side of the interface, and the same atoms of each slab alone, for up to three pairs of endings. The values are those of the pair with the highest work of separation less the cost of its two cuts, which is the potential's less what the bare slabs gain in DFT. Band edges are those of the unstrained bulk crystals in HSE06, plus any spin–orbit shift from r²SCAN in VASP, lined up by the atoms' potentials in each slab's middle, and followed to the interface along any field there.", "check_against_measurements": {"summary": "The valence offsets were compared with published measurements on 103 pairs, whatever face was measured, and the conduction offsets on 40, many of them derived from measured gaps. They were 0.91 and 0.93 eV off (root mean square). Half of the valence offsets were within 0.38 eV, but 19 missed by over 1 eV, and the worst by 3.9 eV. Sorted afterwards, those with a face that is said to be made neutral by a partly filled plane, or with a warning of a field, did no better than predicting no change, and those with a gap of over 6 eV were about 1.2 eV off. The work and the dipole are unchecked. About a fifth of the library was added after this comparison: most of its magnets, ordered alloys and semimetals, every crystal of over 24 atoms, and those with Pr, Nd or a noble gas.", "properties": {"valence offset": {"bar": "missed, with a mean error in a change of 0.92 eV, against a bar of 0.35 and 1.76 for predicting no change", "least_change_taken_as_resolved": "0.95 eV"}, "conduction offset": {"bar": "missed, with a mean error in a change of 0.70 eV, against a bar of 0.35 and 1.42 for predicting no change", "least_change_taken_as_resolved": "0.95 eV"}}}, "warnings": ["Nothing tests how far the two crystals would react in time, or whether this interface could be grown. Other faces, endings or oxygen contents can give very different values."], "substrate": {"formula": "SnO2", "space_group": "P4_2/mnm", "lattice_lengths_A": [4.752, 4.752, 3.205], "face": "(100)", "cells_in_the_ending": 1, "outer_planes_before_relaxing": "O, Sn at 0.9 Å, O at 1.8 Å, O at 2.4 Å", "on_the_relaxed_bare_face": "each element's outermost atom lies at a depth of 0.0 Å for O and 1.0 Å for Sn", "hse06_gap_eV": 2.85, "r2scan_rvv10_gap_without_spin_orbit_coupling_eV": 1.75, "spin_orbit_coupling_included": true, "bare_ionisation_energy_eV": 9.29, "bare_electron_affinity_eV": 6.43}, "film": {"formula": "BaCl2", "space_group": "Pnma", "lattice_lengths_A": [7.823, 4.708, 9.422], "face": "(100)", "cells_in_the_ending": 1, "outer_planes_before_relaxing": "Cl, Cl at 0.9 Å, Ba₂ at 1.7 Å, Cl at 2.6 Å", "on_the_relaxed_bare_face": "each element's outermost atom lies at a depth of 0.0 Å for Cl and 1.2 Å for Ba", "note": "The lattice lengths are the unstrained crystal's, and the bare levels the strained film's.", "hse06_gap_eV": 6.25, "r2scan_rvv10_gap_without_spin_orbit_coupling_eV": 5.46, "spin_orbit_coupling_included": true, "bare_ionisation_energy_eV": 8.13, "bare_electron_affinity_eV": 1.88}, "fit": "1 cell of BaCl₂(100) on 3 of SnO₂(100), with [010] along [010], in 45.7 Å² and 102 atoms; the film is strained by +2.0% and +0.9% in the plane and −1.6% along its normal", "values": {"valence_offset_eV": 0.27, "conduction_offset_eV": 3.67, "work_of_separation_J_per_m2": 0.92, "shortest_distance_across_A": 2.53, "interface_dipole_eV": -0.89, "alignment": "staggered (type II), with the lower conduction edge in SnO₂ and the higher valence edge in BaCl₂"}, "standard_errors": {}, "definitions": {"valence_offset_eV": "The film's valence edge less the substrate's.", "conduction_offset_eV": "The film's conduction edge less the substrate's.", "work_of_separation_J_per_m2": "The energy to part the interface into two relaxed slabs, with the film still strained.", "shortest_distance_across_A": "The shortest distance between an atom of the substrate and one of the film.", "interface_dipole_eV": "How far joining raises the film's levels against the substrate's, from where a common vacuum level puts them."}, "search": ["the learned potential PET-MAD, with D3's dispersion, relaxed 32 placings, and has a work of separation of 0.85 J/m² for this one", "SnO₂ ends, before relaxing and in one cell of its face, in O, Sn at 0.9 Å, O at 1.8 Å, O at 2.4 Å", "BaCl₂ ends, before relaxing and in one cell of its face, in Cl, Cl at 0.9 Å, Ba₂ at 1.7 Å, Cl at 2.6 Å"], "other_endings": [], "bonding": "shortest distance across 2.53 Å (Cl–Sn, the film's atom first); contacts within 1.17 times their covalent radii and 0.7 Å of both atoms' shortest: Cl–Sn 4.4 per nm² at 2.53–2.62 Å, Ba–O 6.6 per nm² at 2.56–2.99 Å", "structure": {"cell_A": [[0.0, 4.752, 0.0], [-9.614, 0.0, 0.0], [0.0, 0.0, 51.2]], "symbols": "O Sn O O Sn O O Sn O O Sn O O Sn O O Sn O O Sn O O Sn O O Sn O O Sn O O Sn O O Sn O O Sn O O Sn O O Sn O O Sn O O Sn O O Sn O O Sn O O Sn O O Sn O O Sn O O Sn O O Sn O Cl Cl Ba Ba Cl Cl Cl Cl Ba Ba Cl Cl Cl Cl Ba Ba Cl Cl Cl Cl Ba Ba Cl Cl Cl Cl Ba Ba Cl Cl", "substrate_atoms": 72, "positions_from_the_learned_potential_A": [[-6.41, 1.73, 6.66], [-4.81, 2.32, 7.69], [-6.41, 3.43, 8.55], [-4.81, 0.97, 9.21], [-6.41, 0.01, 10.1], [-4.81, 3.82, 11.0], [-6.41, 1.45, 11.55], [-4.81, 2.38, 12.47], [-6.41, 3.3, 13.39], [-4.81, 0.92, 13.92], [-6.41, 0.0, 14.84], [-4.81, 3.83, 15.77], [-6.41, 1.45, 16.3], [-4.81, 2.38, 17.22], [-6.41, 3.3, 18.14], [-4.81, 0.92, 18.67], [-6.41, 0.0, 19.6], [-4.81, 3.83, 20.54], [-6.39, 1.45, 21.08], [-4.81, 2.41, 22.03], [-6.45, 3.36, 22.92], [-4.82, 1.02, 23.53], [-6.43, 4.75, 24.45], [-4.81, 3.96, 25.33], [-3.21, 1.73, 6.66], [-1.6, 2.32, 7.69], [-3.2, 3.43, 8.55], [-1.6, 0.97, 9.21], [-3.21, 0.01, 10.1], [-1.6, 3.82, 11.0], [-3.2, 1.45, 11.55], [-1.6, 2.38, 12.47], [-3.2, 3.3, 13.39], [-1.6, 0.92, 13.92], [-3.2, 0.0, 14.84], [-1.6, 3.83, 15.77], [-3.2, 1.45, 16.3], [-1.6, 2.38, 17.22], [-3.2, 3.3, 18.14], [-1.6, 0.92, 18.67], [-3.2, 0.0, 19.6], [-1.61, 3.83, 20.51], [-3.23, 1.45, 21.08], [-1.63, 2.37, 21.93], [-3.18, 3.35, 22.91], [-1.59, 1.03, 23.48], [-3.18, 4.75, 24.42], [-1.46, 4.0, 25.34], [-0.0, 1.73, 6.66], [-8.01, 2.32, 7.69], [-9.61, 3.43, 8.55], [-8.01, 0.97, 9.21], [-0.0, 0.01, 10.1], [-8.01, 3.82, 11.0], [-9.61, 1.45, 11.55], [-8.01, 2.38, 12.47], [0.0, 3.3, 13.39], [-8.01, 0.92, 13.92], [0.0, 0.0, 14.84], [-8.01, 3.83, 15.77], [0.0, 1.45, 16.3], [-8.01, 2.38, 17.22], [0.0, 3.3, 18.14], [-8.01, 0.92, 18.67], [0.0, 0.0, 19.6], [-8.01, 3.83, 20.51], [-9.61, 1.41, 21.08], [-7.98, 2.37, 21.93], [-9.61, 3.3, 22.77], [-8.01, 1.05, 23.52], [-9.61, 4.68, 24.17], [-8.15, 4.02, 25.39], [-7.64, 4.16, 44.54], [-1.82, 4.16, 44.24], [-4.7, 4.15, 43.06], [-9.43, 1.78, 43.32], [-6.4, 1.78, 42.31], [-2.69, 1.78, 41.53], [-9.04, 4.15, 41.01], [-5.16, 4.16, 40.04], [-2.19, 4.16, 39.29], [-7.0, 1.78, 39.27], [-0.37, 1.78, 38.49], [-4.21, 1.78, 37.58], [-7.5, 4.15, 37.13], [-1.72, 4.15, 36.22], [-4.71, 4.14, 35.44], [-9.52, 1.77, 35.42], [-6.53, 1.77, 34.64], [-2.69, 1.77, 33.73], [-9.01, 4.15, 33.28], [-5.18, 4.15, 32.37], [-2.19, 4.16, 31.59], [-7.0, 1.78, 31.57], [-0.34, 1.83, 30.72], [-4.21, 1.72, 29.98], [-7.44, 4.03, 29.37], [-1.66, 4.4, 28.6], [-4.7, 4.01, 27.87], [-9.58, 2.43, 27.27], [-6.56, 1.56, 26.6], [-3.05, 1.64, 26.38]], "relaxed_positions_A": [[-6.41, 1.73, 6.66], [-4.81, 2.32, 7.69], [-6.41, 3.43, 8.55], [-4.81, 0.97, 9.21], [-6.41, 0.01, 10.1], [-4.81, 3.82, 11.0], [-6.41, 1.45, 11.55], [-4.81, 2.38, 12.47], [-6.41, 3.3, 13.39], [-4.81, 0.92, 13.92], [-6.41, 0.0, 14.84], [-4.81, 3.83, 15.77], [-6.41, 1.45, 16.3], [-4.81, 2.38, 17.22], [-6.41, 3.3, 18.14], [-4.81, 0.92, 18.67], [-6.41, 0.0, 19.6], [-4.81, 3.82, 20.52], [-6.39, 1.45, 21.06], [-4.81, 2.41, 22.04], [-6.45, 3.36, 22.9], [-4.82, 1.01, 23.52], [-6.44, 4.74, 24.45], [-4.81, 3.94, 25.31], [-3.21, 1.73, 6.66], [-1.6, 2.32, 7.69], [-3.2, 3.43, 8.55], [-1.6, 0.97, 9.21], [-3.21, 0.01, 10.1], [-1.6, 3.82, 11.0], [-3.2, 1.45, 11.55], [-1.6, 2.38, 12.47], [-3.2, 3.3, 13.39], [-1.6, 0.92, 13.92], [-3.2, 0.0, 14.84], [-1.6, 3.83, 15.77], [-3.2, 1.45, 16.3], [-1.6, 2.38, 17.22], [-3.2, 3.3, 18.14], [-1.6, 0.92, 18.67], [-3.2, 0.0, 19.6], [-1.61, 3.82, 20.49], [-3.23, 1.45, 21.06], [-1.63, 2.37, 21.93], [-3.18, 3.36, 22.89], [-1.59, 1.03, 23.46], [-3.18, 4.74, 24.42], [-1.47, 3.97, 25.31], [-0.0, 1.73, 6.66], [-8.01, 2.32, 7.69], [-9.61, 3.43, 8.55], [-8.01, 0.97, 9.21], [-0.0, 0.01, 10.1], [-8.01, 3.82, 11.0], [-9.61, 1.45, 11.55], [-8.01, 2.38, 12.47], [0.0, 3.3, 13.39], [-8.01, 0.92, 13.92], [0.0, 0.0, 14.84], [-8.01, 3.83, 15.77], [0.0, 1.45, 16.3], [-8.01, 2.38, 17.22], [0.0, 3.3, 18.14], [-8.01, 0.92, 18.67], [0.0, 0.0, 19.6], [-8.01, 3.82, 20.49], [-9.61, 1.42, 21.06], [-7.99, 2.37, 21.93], [-9.61, 3.32, 22.75], [-8.02, 1.04, 23.5], [-9.61, 4.67, 24.18], [-8.15, 3.99, 25.36], [-7.61, 4.18, 44.5], [-1.79, 4.17, 44.21], [-4.66, 4.17, 43.02], [-9.4, 1.8, 43.29], [-6.37, 1.8, 42.27], [-2.66, 1.8, 41.49], [-9.01, 4.17, 40.97], [-5.13, 4.17, 40.0], [-2.16, 4.17, 39.26], [-6.96, 1.8, 39.23], [-0.34, 1.79, 38.45], [-4.17, 1.8, 37.54], [-7.47, 4.16, 37.09], [-1.69, 4.17, 36.18], [-4.68, 4.16, 35.4], [-9.48, 1.78, 35.38], [-6.49, 1.79, 34.6], [-2.66, 1.78, 33.69], [-8.98, 4.17, 33.24], [-5.15, 4.17, 32.33], [-2.16, 4.17, 31.55], [-6.96, 1.8, 31.53], [-0.31, 1.85, 30.64], [-4.19, 1.74, 29.92], [-7.45, 4.06, 29.3], [-1.65, 4.41, 28.54], [-4.69, 4.02, 27.87], [-9.57, 2.37, 27.33], [-6.55, 1.56, 26.54], [-3.06, 1.64, 26.34]], "largest_force_eV_per_A": 0.059}, "run_times": ["structure search with the learned potential PET-MAD and D3 (102 atoms): 276 s on 16 vCPUs (AMD EPYC).", "r²SCAN+rVV10 potentials and edges of a bulk crystal in our DFT code, 2 runs (6 to 12 atoms): 4 to 6 s each on 16 vCPUs (AMD EPYC, Intel Xeon).", "HSE06 band edges of a bulk crystal in our DFT code, 2 runs (6 to 12 atoms): 5 to 7 s each on 16 vCPUs (AMD EPYC).", "r²SCAN+rVV10 relaxation of a slab in our DFT code, 3 runs (30 to 102 atoms): 22 to 457 s each on 16 vCPUs (AMD EPYC, Intel Xeon).", "r²SCAN+rVV10 single point of a slab in our DFT code, 3 runs (30 to 102 atoms): 22 to 91 s each on 16 vCPUs (AMD EPYC, Intel Xeon)."]}